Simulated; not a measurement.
{"material": "Pnma Sr₂Ge(100) on I-42d CuGaS₂(103)", "family": "junctions of semiconductors and insulators", "design": {"substrate": "CuGaS2", "film": "Sr2Ge", "fit": 1}, "method": "One abrupt interface between two stoichiometric slabs in vacuum, at 0 K, with the film strained to the substrate. Indices are on the axes of each space group's standard setting. Each crystal was relaxed beforehand in r²SCAN+rVV10 in VASP. The learned potential PET-MAD ranked its faces and endings, and with D3 chose the arrangement, and but for magnetic metals and some other magnets set the film's thinning and inner displacements and each slab's far face, which DFT holds as they are. r²SCAN+rVV10 in our DFT code (PAW, 480 eV, dipole correction) relaxed up to 6 Å on each side of the interface, and the same atoms of each slab alone, for up to three pairs of endings. The values are those of the pair with the highest work of separation less the cost of its two cuts, which is the potential's less what the bare slabs gain in DFT. Band edges are those of the unstrained bulk crystals in HSE06, plus any spin–orbit shift from r²SCAN in VASP, lined up by the atoms' potentials in each slab's middle, and followed to the interface along any field there.", "check_against_measurements": {"summary": "The valence offsets were compared with published measurements on 103 pairs, whatever face was measured, and the conduction offsets on 40, many of them derived from measured gaps. They were 0.91 and 0.93 eV off (root mean square). Half of the valence offsets were within 0.38 eV, but 19 missed by over 1 eV, and the worst by 3.9 eV. Sorted afterwards, those with a face that is said to be made neutral by a partly filled plane, or with a warning of a field, did no better than predicting no change, and those with a gap of over 6 eV were about 1.2 eV off. The work and the dipole are unchecked. About a fifth of the library was added after this comparison: most of its magnets, ordered alloys and semimetals, every crystal of over 24 atoms, and those with Pr, Nd or a noble gas.", "properties": {"valence offset": {"bar": "missed, with a mean error in a change of 0.92 eV, against a bar of 0.35 and 1.76 for predicting no change", "least_change_taken_as_resolved": "0.95 eV"}, "conduction offset": {"bar": "missed, with a mean error in a change of 0.70 eV, against a bar of 0.35 and 1.42 for predicting no change", "least_change_taken_as_resolved": "0.95 eV"}}}, "known_limit": "Our DFT code often warns that a k-mesh, which is shifted off Γ, lacks the crystal's symmetry. For 107 bulk crystals with that warning, the HSE06 gaps were within 0.1 eV of VASP's. Its effect on the slabs is untested.", "warnings": ["Nothing tests how far the two crystals would react in time, or whether this interface could be grown. Other faces, endings or oxygen contents can give very different values."], "caution": "Some of these results are doubtful; see the notes after them.", "substrate": {"formula": "CuGaS2", "space_group": "I-42d", "lattice_lengths_A": [5.306, 5.306, 10.462], "face": "(103)", "cells_in_the_ending": 1, "outer_planes_before_relaxing": "Cu, S at 0.4 Å, Cu at 0.7 Å, S at 1.1 Å", "on_the_relaxed_bare_face": "each element's outermost atom lies at a depth of 0.0 Å for S, 0.6 Å for Cu and 1.7 Å for Ga", "hse06_gap_eV": 2.18, "r2scan_rvv10_gap_without_spin_orbit_coupling_eV": 1.28, "spin_orbit_coupling_included": true, "bare_ionisation_energy_eV": 6.14, "bare_electron_affinity_eV": 3.96}, "film": {"formula": "Sr2Ge", "space_group": "Pnma", "lattice_lengths_A": [8.11, 5.14, 9.569], "face": "(100)", "cells_in_the_ending": 1, "outer_planes_before_relaxing": "Sr, Sr at 1.1 Å, Ge₂ at 1.9 Å, Sr at 2.7 Å", "on_the_relaxed_bare_face": "each element's outermost atom lies at a depth of 0.0 Å for Sr and 1.3 Å for Ge", "note": "The lattice lengths are the unstrained crystal's, and the bare levels the strained film's.", "hse06_gap_eV": 0.78, "r2scan_rvv10_gap_without_spin_orbit_coupling_eV": 0.64, "spin_orbit_coupling_included": true, "bare_ionisation_energy_eV": 2.54, "bare_electron_affinity_eV": 1.76}, "fit": "2 cells of Sr₂Ge(100) on 2 of CuGaS₂(103), with [010] along [010], in 101.1 Å² and 200 atoms; the film is strained by +3.2% and −0.5% in the plane and −0.8% along its normal", "values": {"valence_offset_eV": 0.53, "conduction_offset_eV": -0.87, "work_of_separation_J_per_m2": 1.6, "shortest_distance_across_A": 2.25, "interface_dipole_eV": -3.06, "alignment": "straddling (type I), with the lower conduction edge in Sr₂Ge and the higher valence edge in Sr₂Ge"}, "standard_errors": {"work_of_separation_J_per_m2": 0.02, "valence_offset_eV": 0.12, "conduction_offset_eV": 0.12, "interface_dipole_eV": 0.33, "shortest_distance_across_A": 0.13}, "definitions": {"valence_offset_eV": "The film's valence edge less the substrate's.", "conduction_offset_eV": "The film's conduction edge less the substrate's.", "work_of_separation_J_per_m2": "The energy to part the interface into two relaxed slabs, with the film still strained.", "shortest_distance_across_A": "The shortest distance between an atom of the substrate and one of the film.", "interface_dipole_eV": "How far joining raises the film's levels against the substrate's, from where a common vacuum level puts them.", "standard_errors": "Rough allowances for tied endings, a field in a slab, charge in r²SCAN's bands or a semimetal's gap on the k-mesh. They aren't statistical, and leave out the method's own error."}, "search": ["the learned potential PET-MAD, with D3's dispersion, relaxed 32 placings of 2 pairs of endings, and has a work of separation of 1.72 J/m² for this one", "CuGaS₂ ends, before relaxing and in one cell of its face, in Cu, S at 0.4 Å, Cu at 0.7 Å, S at 1.1 Å", "Sr₂Ge ends, before relaxing and in one cell of its face, in Sr, Sr at 1.1 Å, Ge₂ at 1.9 Å, Sr at 2.7 Å"], "other_endings": ["in the same DFT with CuGaS₂ ending in S, Ga at 0.4 Å, S at 0.7 Å, Ga at 1.1 Å, which ranks 0.04 J/m² behind: valence offset +0.29 eV, conduction offset −1.11 eV, dipole −3.72 eV and work of separation 1.56 J/m², with a bare ionisation energy of 6.56 eV for CuGaS₂ and Ge–Ga nearest across (its joined cell's furthest atom, of Sr, moved 1.07 Å)", "another pair of endings ties with the first, in this ranking or in the potential's alone, so its values could have come first"], "bonding": "shortest distance across 2.25 Å (Ge–Cu, the film's atom first); contacts within 1.17 times their covalent radii and 0.7 Å of both atoms' shortest: Ge–Cu 3.0 per nm² at 2.25–2.33 Å, Sr–S 14.8 per nm² at 2.84–3.35 Å, Sr–Cu 5.9 per nm² at 2.95–3.63 Å, Sr–Ga 4.0 per nm² at 3.26–3.58 Å", "structure": {"cell_A": [[5.306, 0.0, 0.0], [0.0, 19.047, 0.0], [0.0, 0.0, 60.48]], "symbols": "S Ga S Ga S Cu S Cu S Ga S Ga S Cu S Cu S Ga S Ga S Cu S Cu S Ga S Ga S Cu S Cu S Ga S Ga S Cu S Cu S Ga S Ga S Cu S Cu S Ga S Ga S Cu S Cu S Ga S Ga S Cu S Cu S Ga S Ga S Cu S Cu S Ga S Ga S Cu S Cu S Ga S Ga S Cu S Cu S Ga S Ga S Cu S Cu S Ga S Ga S Cu S Cu S Ga S Ga S Cu S Cu S Ga S Ga S Cu S Cu S Ga S Ga S Cu S Cu Sr Sr Ge Ge Sr Sr Sr Sr Ge Ge Sr Sr Sr Sr Ge Ge Sr Sr Sr Sr Ge Ge Sr Sr Sr Sr Ge Ge Sr Sr Sr Sr Ge Ge Sr Sr Sr Sr Ge Ge Sr Sr Sr Sr Ge Ge Sr Sr Sr Sr Ge Ge Sr Sr Sr Sr Ge Ge Sr Sr Sr Sr Ge Ge Sr Sr Sr Sr Ge Ge Sr Sr", "substrate_atoms": 128, "positions_from_the_learned_potential_A": [[3.84, 0.8, 6.53], [2.19, 8.77, 7.55], [1.32, 6.67, 7.35], [2.3, 5.02, 8.45], [1.34, 3.04, 8.26], [2.83, 1.15, 8.5], [3.96, 8.92, 8.98], [0.1, 7.1, 9.26], [4.08, 5.28, 9.78], [0.0, 3.32, 10.06], [3.95, 1.55, 10.46], [2.68, 9.28, 10.83], [1.32, 7.46, 11.18], [2.63, 5.61, 11.53], [1.31, 3.78, 11.91], [2.65, 1.97, 12.29], [1.33, 0.15, 12.65], [0.0, 7.84, 13.02], [3.98, 6.01, 13.38], [0.0, 4.19, 13.75], [3.98, 2.36, 14.11], [0.0, 0.53, 14.47], [1.33, 8.23, 14.84], [2.65, 6.4, 15.2], [1.33, 4.58, 15.57], [2.65, 2.75, 15.93], [1.32, 0.92, 16.3], [0.0, 8.62, 16.66], [3.98, 6.79, 17.02], [0.0, 4.97, 17.39], [3.98, 3.14, 17.75], [0.0, 1.31, 18.12], [1.33, 9.01, 18.48], [2.65, 7.18, 18.85], [1.32, 5.36, 19.21], [2.65, 3.53, 19.57], [1.33, 1.7, 19.94], [0.0, 9.4, 20.3], [3.98, 7.57, 20.67], [0.0, 5.75, 21.03], [3.98, 3.92, 21.4], [0.0, 2.09, 21.76], [3.98, 0.27, 22.12], [2.65, 7.96, 22.49], [1.33, 6.13, 22.85], [2.65, 4.31, 23.22], [1.33, 2.48, 23.58], [2.65, 0.66, 23.95], [3.98, 8.36, 24.33], [0.07, 6.56, 24.74], [3.99, 4.75, 25.02], [5.3, 2.93, 25.37], [4.02, 1.06, 25.72], [2.7, 8.7, 26.21], [1.36, 6.9, 26.59], [2.89, 5.2, 26.97], [1.41, 3.32, 27.09], [2.65, 1.47, 27.5], [3.97, 9.07, 28.08], [0.3, 7.42, 28.68], [4.15, 5.51, 28.95], [4.27, 3.6, 30.76], [3.35, 1.85, 29.62], [3.48, 17.43, 30.63], [1.19, 10.33, 6.53], [4.84, 18.3, 7.55], [3.97, 16.19, 7.35], [4.95, 14.55, 8.45], [4.0, 12.56, 8.26], [0.18, 10.68, 8.5], [1.3, 18.44, 8.98], [2.75, 16.62, 9.26], [1.42, 14.8, 9.78], [2.65, 12.84, 10.06], [1.29, 11.07, 10.46], [0.03, 18.8, 10.83], [3.98, 16.98, 11.18], [5.29, 15.13, 11.53], [3.97, 13.31, 11.91], [0.0, 11.49, 12.29], [3.98, 9.67, 12.65], [2.65, 17.36, 13.02], [1.32, 15.54, 13.38], [2.65, 13.71, 13.75], [1.33, 11.88, 14.11], [2.65, 10.06, 14.47], [3.98, 17.75, 14.84], [0.0, 15.93, 15.2], [3.98, 14.1, 15.57], [0.0, 12.27, 15.93], [3.98, 10.45, 16.3], [2.65, 18.14, 16.66], [1.33, 16.31, 17.02], [2.65, 14.49, 17.39], [1.33, 12.66, 17.75], [2.65, 10.84, 18.12], [3.98, 18.54, 18.48], [0.0, 16.71, 18.85], [3.98, 14.88, 19.21], [0.0, 13.05, 19.57], [3.98, 11.22, 19.94], [2.65, 18.92, 20.3], [1.33, 17.1, 20.67], [2.65, 15.27, 21.03], [1.33, 13.45, 21.4], [2.65, 11.62, 21.76], [1.32, 9.79, 22.12], [0.0, 17.49, 22.49], [3.98, 15.66, 22.85], [0.0, 13.83, 23.22], [3.98, 12.01, 23.58], [0.0, 10.18, 23.95], [1.35, 17.87, 24.28], [2.67, 16.05, 24.69], [1.29, 14.22, 25.02], [2.58, 12.38, 25.35], [1.31, 10.52, 25.79], [5.26, 18.22, 26.06], [4.01, 16.39, 26.47], [0.09, 14.58, 26.93], [3.87, 12.76, 27.22], [5.25, 10.89, 27.61], [1.33, 18.68, 27.79], [2.89, 17.06, 28.43], [1.35, 15.22, 28.78], [1.9, 13.09, 28.37], [0.73, 11.65, 29.63], [1.94, 7.74, 30.41], [0.18, 18.43, 53.95], [0.17, 3.34, 53.38], [2.83, 1.25, 52.71], [0.18, 6.15, 52.24], [2.83, 17.15, 51.61], [2.83, 3.94, 50.61], [0.18, 0.57, 50.28], [0.18, 6.26, 49.09], [2.83, 17.47, 48.41], [0.17, 3.18, 48.36], [2.83, 1.5, 47.61], [2.83, 5.33, 46.52], [0.18, 18.23, 46.24], [0.17, 3.01, 45.14], [2.83, 1.33, 44.39], [0.18, 6.09, 44.34], [2.83, 17.29, 43.59], [2.83, 3.94, 42.49], [0.18, 0.56, 42.21], [0.18, 6.26, 41.12], [2.83, 17.47, 40.37], [0.17, 3.18, 40.31], [2.83, 1.5, 39.57], [2.83, 5.33, 38.47], [0.18, 18.23, 38.19], [0.17, 3.01, 37.09], [2.83, 1.33, 36.34], [0.18, 6.09, 36.29], [2.86, 17.28, 35.7], [2.87, 3.93, 34.19], [0.2, 0.7, 34.23], [5.11, 6.58, 32.19], [3.03, 17.95, 32.77], [0.32, 3.39, 32.59], [0.67, 0.62, 30.47], [1.59, 4.5, 29.71], [0.18, 8.9, 53.95], [0.17, 12.87, 53.38], [2.83, 10.77, 52.71], [0.18, 15.68, 52.24], [2.83, 7.62, 51.61], [2.83, 13.46, 50.61], [0.18, 10.1, 50.28], [0.18, 15.78, 49.09], [2.83, 7.94, 48.41], [0.17, 12.7, 48.36], [2.83, 11.03, 47.61], [2.83, 14.85, 46.52], [0.18, 8.71, 46.24], [0.17, 12.53, 45.14], [2.83, 10.85, 44.39], [0.18, 15.61, 44.34], [2.83, 7.77, 43.59], [2.83, 13.47, 42.49], [0.18, 10.09, 42.21], [0.18, 15.79, 41.12], [2.83, 7.94, 40.37], [0.17, 12.7, 40.31], [2.83, 11.03, 39.57], [2.83, 14.85, 38.47], [0.18, 8.71, 38.19], [0.17, 12.53, 37.09], [2.83, 10.85, 36.34], [0.18, 15.61, 36.29], [2.8, 7.75, 35.55], [2.82, 13.33, 34.24], [0.21, 10.13, 34.02], [0.4, 16.13, 32.84], [2.57, 8.31, 32.58], [0.14, 13.0, 32.55], [3.3, 10.63, 30.62], [4.13, 14.44, 29.91]], "relaxed_positions_A": [[3.84, 0.8, 6.53], [2.19, 8.77, 7.55], [1.32, 6.67, 7.35], [2.3, 5.02, 8.45], [1.34, 3.04, 8.26], [2.83, 1.15, 8.5], [3.96, 8.92, 8.98], [0.1, 7.1, 9.26], [4.08, 5.28, 9.78], [0.0, 3.32, 10.06], [3.95, 1.55, 10.46], [2.68, 9.28, 10.83], [1.32, 7.46, 11.18], [2.63, 5.61, 11.53], [1.31, 3.78, 11.91], [2.65, 1.97, 12.29], [1.33, 0.15, 12.65], [0.0, 7.84, 13.02], [3.98, 6.01, 13.38], [0.0, 4.19, 13.75], [3.98, 2.36, 14.11], [0.0, 0.53, 14.47], [1.33, 8.23, 14.84], [2.65, 6.4, 15.2], [1.33, 4.58, 15.57], [2.65, 2.75, 15.93], [1.32, 0.92, 16.3], [0.0, 8.62, 16.66], [3.98, 6.79, 17.02], [0.0, 4.97, 17.39], [3.98, 3.14, 17.75], [0.0, 1.31, 18.12], [1.33, 9.01, 18.48], [2.65, 7.18, 18.85], [1.32, 5.36, 19.21], [2.65, 3.53, 19.57], [1.33, 1.7, 19.94], [0.0, 9.4, 20.3], [3.98, 7.57, 20.67], [0.0, 5.75, 21.03], [3.98, 3.92, 21.4], [0.0, 2.09, 21.76], [3.98, 0.27, 22.12], [2.65, 7.96, 22.49], [1.33, 6.13, 22.85], [2.65, 4.31, 23.22], [1.33, 2.48, 23.58], [2.65, 0.66, 23.95], [3.98, 8.35, 24.34], [0.07, 6.55, 24.74], [3.99, 4.74, 25.03], [5.29, 2.92, 25.37], [4.02, 1.05, 25.73], [2.68, 8.7, 26.2], [1.35, 6.89, 26.59], [2.9, 5.19, 26.98], [1.4, 3.3, 27.09], [2.67, 1.47, 27.51], [3.97, 9.08, 28.07], [0.3, 7.43, 28.67], [4.1, 5.52, 28.99], [4.24, 3.61, 30.73], [3.33, 1.85, 29.66], [3.44, 17.49, 30.65], [1.19, 10.33, 6.53], [4.84, 18.3, 7.55], [3.97, 16.19, 7.35], [4.95, 14.55, 8.45], [4.0, 12.56, 8.26], [0.18, 10.68, 8.5], [1.3, 18.44, 8.98], [2.75, 16.62, 9.26], [1.42, 14.8, 9.78], [2.65, 12.84, 10.06], [1.29, 11.07, 10.46], [0.03, 18.8, 10.83], [3.98, 16.98, 11.18], [5.29, 15.13, 11.53], [3.97, 13.31, 11.91], [0.0, 11.49, 12.29], [3.98, 9.67, 12.65], [2.65, 17.36, 13.02], [1.32, 15.54, 13.38], [2.65, 13.71, 13.75], [1.33, 11.88, 14.11], [2.65, 10.06, 14.47], [3.98, 17.75, 14.84], [0.0, 15.93, 15.2], [3.98, 14.1, 15.57], [0.0, 12.27, 15.93], [3.98, 10.45, 16.3], [2.65, 18.14, 16.66], [1.33, 16.31, 17.02], [2.65, 14.49, 17.39], [1.33, 12.66, 17.75], [2.65, 10.84, 18.12], [3.98, 18.54, 18.48], [0.0, 16.71, 18.85], [3.98, 14.88, 19.21], [0.0, 13.05, 19.57], [3.98, 11.22, 19.94], [2.65, 18.92, 20.3], [1.33, 17.1, 20.67], [2.65, 15.27, 21.03], [1.33, 13.45, 21.4], [2.65, 11.62, 21.76], [1.32, 9.79, 22.12], [0.0, 17.49, 22.49], [3.98, 15.66, 22.85], [0.0, 13.83, 23.22], [3.98, 12.01, 23.58], [0.0, 10.18, 23.95], [1.35, 17.87, 24.28], [2.67, 16.05, 24.69], [1.29, 14.22, 25.03], [2.58, 12.38, 25.34], [1.31, 10.53, 25.81], [5.28, 18.22, 26.05], [4.02, 16.39, 26.48], [0.12, 14.6, 26.95], [3.87, 12.78, 27.23], [5.24, 10.91, 27.61], [1.34, 18.68, 27.79], [2.91, 17.07, 28.43], [1.37, 15.23, 28.8], [1.89, 13.09, 28.37], [0.73, 11.67, 29.65], [1.93, 7.71, 30.38], [0.17, 18.4, 53.93], [0.16, 3.32, 53.36], [2.82, 1.22, 52.68], [0.17, 6.13, 52.22], [2.82, 17.12, 51.59], [2.82, 3.91, 50.58], [0.17, 0.55, 50.26], [0.17, 6.24, 49.07], [2.82, 17.44, 48.39], [0.16, 3.16, 48.34], [2.82, 1.48, 47.59], [2.82, 5.31, 46.5], [0.16, 18.21, 46.21], [0.16, 2.98, 45.12], [2.82, 1.3, 44.37], [0.17, 6.07, 44.32], [2.82, 17.27, 43.57], [2.81, 3.92, 42.47], [0.17, 0.54, 42.19], [0.17, 6.24, 41.1], [2.82, 17.44, 40.35], [0.16, 3.16, 40.29], [2.82, 1.48, 39.55], [2.82, 5.31, 38.45], [0.16, 18.21, 38.17], [0.16, 2.98, 37.07], [2.82, 1.3, 36.32], [0.17, 6.07, 36.27], [2.86, 17.28, 35.71], [2.82, 3.94, 34.24], [0.19, 0.64, 34.22], [5.0, 6.56, 32.04], [2.98, 18.02, 32.78], [0.26, 3.38, 32.59], [0.62, 0.59, 30.46], [1.54, 4.49, 29.67], [0.17, 8.88, 53.93], [0.16, 12.84, 53.36], [2.82, 10.75, 52.68], [0.17, 15.65, 52.22], [2.82, 7.6, 51.59], [2.82, 13.44, 50.58], [0.17, 10.07, 50.26], [0.17, 15.76, 49.07], [2.82, 7.92, 48.39], [0.16, 12.68, 48.34], [2.82, 11.0, 47.59], [2.82, 14.83, 46.5], [0.16, 8.68, 46.21], [0.16, 12.51, 45.12], [2.82, 10.83, 44.37], [0.17, 15.59, 44.32], [2.82, 7.74, 43.57], [2.81, 13.44, 42.47], [0.17, 10.06, 42.19], [0.17, 15.76, 41.1], [2.82, 7.92, 40.35], [0.16, 12.68, 40.29], [2.82, 11.0, 39.55], [2.82, 14.83, 38.45], [0.16, 8.68, 38.17], [0.16, 12.51, 37.07], [2.82, 10.83, 36.32], [0.17, 15.59, 36.27], [2.78, 7.73, 35.53], [2.78, 13.32, 34.24], [0.14, 10.03, 34.02], [0.38, 16.14, 32.81], [2.52, 8.3, 32.56], [0.09, 12.92, 32.52], [3.3, 10.61, 30.6], [4.15, 14.44, 29.88]], "largest_force_eV_per_A": 0.028}, "notes_on_the_results": {"warnings": ["The joined cell has next to no gap in r²SCAN, so the offsets depend on how the states there are filled.", "The joined cell has rearranged, moving an atom of Cu in CuGaS₂ by 2.6 Å and an atom of Sr in Sr₂Ge by 2.6 Å, and another search could end elsewhere.", "The crystals have begun to react or mix, and the values include that. These atoms have lost at least half of their shortest bonds to their own crystal, and are bonded to the other: 2 Cu of CuGaS₂ (from S to Ge)."]}, "run_times": ["structure search with the learned potential PET-MAD and D3 (200 atoms): 668 s on 16 vCPUs (AMD EPYC).", "r²SCAN+rVV10 potentials and edges of a bulk crystal in our DFT code, 2 runs (8 to 12 atoms): 7 s each on 16 vCPUs (AMD EPYC).", "HSE06 band edges of a bulk crystal in our DFT code, 2 runs (8 to 12 atoms): 11 to 15 s each on 16 vCPUs (AMD EPYC, Intel Xeon).", "r²SCAN+rVV10 relaxation of a slab in our DFT code, 2 runs (200 atoms): 1,269 to 1,776 s each on 60 vCPUs (Intel Xeon).", "r²SCAN+rVV10 single point of a slab in our DFT code, 2 runs (200 atoms): 328 to 423 s each on 60 vCPUs (Intel Xeon).", "r²SCAN+rVV10 relaxation of a slab in our DFT code, 3 runs (72 to 128 atoms): 279 to 286 s each on 16 vCPUs (AMD EPYC).", "r²SCAN+rVV10 single point of a slab in our DFT code, 3 runs (72 to 128 atoms): 57 to 165 s each on 16 vCPUs (AMD EPYC)."]}